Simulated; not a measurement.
{"material": "P2₁/c HfO₂(11-1) on Pm-3m RbHgF₃(100)", "family": "junctions of semiconductors and insulators", "design": {"substrate": "RbHgF3", "film": "HfO2", "fit": 1}, "method": "One abrupt interface between two stoichiometric slabs in vacuum, at 0 K, with the film strained to the substrate. Indices are on the axes of each space group's standard setting. Each crystal was relaxed beforehand in r²SCAN+rVV10 in VASP. The learned potential PET-MAD ranked its faces and endings, and with D3 chose the arrangement, and but for magnetic metals and some other magnets set the film's thinning and inner displacements and each slab's far face, which DFT holds as they are. r²SCAN+rVV10 in our DFT code (PAW, 480 eV, dipole correction) relaxed up to 6 Å on each side of the interface, and the same atoms of each slab alone, for up to three pairs of endings. The values are those of the pair with the highest work of separation less the cost of its two cuts, which is the potential's less what the bare slabs gain in DFT. Band edges are those of the unstrained bulk crystals in HSE06, plus any spin–orbit shift from r²SCAN in VASP, lined up by the atoms' potentials in each slab's middle, and followed to the interface along any field there.", "check_against_measurements": {"summary": "The valence offsets were compared with published measurements on 103 pairs, whatever face was measured, and the conduction offsets on 40, many of them derived from measured gaps. They were 0.91 and 0.93 eV off (root mean square). Half of the valence offsets were within 0.38 eV, but 19 missed by over 1 eV, and the worst by 3.9 eV. Sorted afterwards, those with a face that is said to be made neutral by a partly filled plane, or with a warning of a field, did no better than predicting no change, and those with a gap of over 6 eV were about 1.2 eV off. The work and the dipole are unchecked. About a fifth of the library was added after this comparison: most of its magnets, ordered alloys and semimetals, every crystal of over 24 atoms, and those with Pr, Nd or a noble gas.", "properties": {"valence offset": {"bar": "missed, with a mean error in a change of 0.92 eV, against a bar of 0.35 and 1.76 for predicting no change", "least_change_taken_as_resolved": "0.95 eV"}, "conduction offset": {"bar": "missed, with a mean error in a change of 0.70 eV, against a bar of 0.35 and 1.42 for predicting no change", "least_change_taken_as_resolved": "0.95 eV"}}}, "warnings": ["Nothing tests how far the two crystals would react in time, or whether this interface could be grown. Other faces, endings or oxygen contents can give very different values."], "caution": "Some of these results are doubtful; see the notes after them.", "substrate": {"formula": "RbHgF3", "space_group": "Pm-3m", "lattice_lengths_A": [4.53, 4.53, 4.53], "face": "(100)", "cells_in_the_ending": 1, "outer_planes_before_relaxing": "HgF₂, RbF at 2.3 Å", "on_the_relaxed_bare_face": "each element's outermost atom lies at a depth of 0.0 Å for F, 0.1 Å for Hg and 2.5 Å for Rb", "hse06_gap_eV": 2.22, "r2scan_rvv10_gap_without_spin_orbit_coupling_eV": 1.08, "spin_orbit_coupling_included": true, "bare_ionisation_energy_eV": 6.7, "bare_electron_affinity_eV": 4.48}, "film": {"formula": "HfO2", "space_group": "P2_1/c", "lattice_lengths_A": [5.093, 5.17, 5.267], "face": "(11-1)", "cells_in_the_ending": 1, "outer_planes_before_relaxing": "O, O₂ at 0.5 Å, Hf₂O at 1.0 Å, Hf₂O at 1.4 Å", "on_the_relaxed_bare_face": "each element's outermost atom lies at a depth of 0.0 Å for O and 0.9 Å for Hf", "note": "The lattice lengths are the unstrained crystal's, and the bare levels the strained film's.", "hse06_gap_eV": 5.67, "r2scan_rvv10_gap_without_spin_orbit_coupling_eV": 4.57, "spin_orbit_coupling_included": true, "bare_ionisation_energy_eV": 8.11, "bare_electron_affinity_eV": 2.45}, "fit": "2 cells of HfO₂(11-1) on 4 of RbHgF₃(100), with [101] along [011], in 82.1 Å² and 244 atoms; the film is strained by −1.2% and −4.7% in the plane and +2.5% along its normal", "values": {"valence_offset_eV": 0.13, "conduction_offset_eV": 3.57, "work_of_separation_J_per_m2": 1.48, "shortest_distance_across_A": 2.11, "interface_dipole_eV": 1.54, "alignment": "between types I and II, as the two valence edges are nearly level"}, "standard_errors": {}, "definitions": {"valence_offset_eV": "The film's valence edge less the substrate's.", "conduction_offset_eV": "The film's conduction edge less the substrate's.", "work_of_separation_J_per_m2": "The energy to part the interface into two relaxed slabs, with the film still strained.", "shortest_distance_across_A": "The shortest distance between an atom of the substrate and one of the film.", "interface_dipole_eV": "How far joining raises the film's levels against the substrate's, from where a common vacuum level puts them."}, "search": ["the learned potential PET-MAD, with D3's dispersion, relaxed 32 placings of 2 pairs of endings, and has a work of separation of 1.47 J/m² for this one", "RbHgF₃ ends, before relaxing and in one cell of its face, in HgF₂, RbF at 2.3 Å", "HfO₂ ends, before relaxing and in one cell of its face, in O, O₂ at 0.5 Å, Hf₂O at 1.0 Å, Hf₂O at 1.4 Å"], "other_endings": ["in the same DFT with RbHgF₃ ending in RbF, HgF₂ at 2.3 Å, which ranks 0.81 J/m² behind: valence offset +1.18 eV, conduction offset +4.62 eV, dipole +3.29 eV and work of separation 0.70 J/m², with a bare ionisation energy of 6.01 eV for RbHgF₃ and Hf–F nearest across (its joined cell's furthest atom, of F, moved 1.55 Å; less sure, for a field in a slab, a rearranged joined cell and the start of a reaction or of mixing)"], "bonding": "shortest distance across 2.11 Å (O–Hg, the film's atom first); contacts within 1.17 times their covalent radii and 0.7 Å of both atoms' shortest: O–Hg 4.9 per nm² at 2.11–2.26 Å, Hf–F 7.3 per nm² at 2.11–2.21 Å", "structure": {"cell_A": [[4.53, 4.53, 0.0], [-9.059, 9.059, 0.0], [0.0, 0.0, 53.76]], "symbols": "Rb F Hg F F Rb F Hg F F Rb F Hg F F Rb F Hg F F Rb F Hg F F Rb F Hg F F Rb F Hg F F Rb F Hg F F Rb F Hg F F Rb F Hg F F Rb F Hg F F Rb F Hg F F Rb F Hg F F Rb F Hg F F Rb F Hg F F Rb F Hg F F Rb F Hg F F Rb F Hg F F Rb F Hg F F Rb F Hg F F O O O Hf O Hf Hf O Hf O O O O O O Hf O Hf Hf O Hf O O O O O O Hf O Hf Hf O Hf O O O O O O Hf O Hf Hf O Hf O O O O O O Hf O Hf Hf O Hf O O O O O O Hf O Hf Hf O Hf O O O O O O Hf O Hf Hf O Hf O O O O O O Hf O Hf Hf O Hf O O O O O O Hf O Hf Hf O Hf O O O O O O Hf O Hf Hf O Hf O O O O O O Hf O Hf Hf O Hf O O O O O O Hf O Hf Hf O Hf O O O", "substrate_atoms": 100, "positions_from_the_learned_potential_A": [[-0.01, 9.05, 7.17], [-2.28, 6.8, 6.75], [-2.27, 6.79, 8.97], [-4.54, 6.78, 9.09], [-2.29, 4.53, 9.09], [-0.01, 9.05, 11.34], [-2.26, 6.8, 11.24], [-2.26, 6.79, 13.5], [-4.53, 6.79, 13.5], [-2.26, 4.53, 13.5], [-4.53, 4.53, 15.77], [-2.26, 6.79, 15.77], [-2.26, 6.79, 18.03], [-4.53, 6.79, 18.03], [-2.26, 4.53, 18.03], [-4.53, 4.53, 20.3], [-2.26, 6.79, 20.3], [-2.26, 6.79, 22.56], [-4.53, 6.79, 22.56], [-2.26, 4.53, 22.56], [-4.47, 4.62, 24.45], [-2.15, 6.02, 24.87], [-2.26, 6.85, 26.89], [-4.67, 7.4, 27.13], [-3.23, 4.44, 27.29], [-4.54, 9.05, 7.17], [-2.28, 11.33, 6.75], [-2.27, 11.32, 8.97], [-4.54, 11.31, 9.09], [-2.29, 9.06, 9.09], [-4.54, 9.05, 11.34], [-6.79, 6.8, 11.24], [-6.79, 6.79, 13.5], [-4.53, 11.32, 13.5], [-2.26, 9.06, 13.5], [-4.53, 9.06, 15.77], [-6.79, 6.79, 15.77], [-6.79, 6.79, 18.03], [-4.53, 11.32, 18.03], [-2.26, 9.06, 18.03], [-4.53, 9.06, 20.3], [-6.79, 6.79, 20.3], [-6.79, 6.79, 22.56], [-4.53, 11.32, 22.56], [-2.26, 9.06, 22.56], [-4.83, 8.91, 24.7], [-2.41, 11.44, 25.03], [-2.64, 10.46, 26.98], [-5.15, 11.07, 27.43], [-2.27, 8.62, 25.52], [4.52, 4.52, 7.17], [2.25, 2.27, 6.75], [2.26, 2.26, 8.97], [-0.01, 2.25, 9.09], [-6.82, 9.06, 9.09], [-4.54, 13.58, 11.34], [2.26, 2.27, 11.24], [2.26, 2.26, 13.5], [0.0, 2.26, 13.5], [-6.79, 9.06, 13.5], [0.0, 0.0, 15.77], [2.26, 2.26, 15.77], [2.26, 2.26, 18.03], [0.0, 2.26, 18.03], [-6.79, 9.06, 18.03], [0.0, 0.0, 20.3], [2.26, 2.26, 20.3], [2.26, 2.26, 22.56], [0.0, 2.26, 22.56], [-6.79, 9.06, 22.56], [-4.55, 13.24, 24.88], [-6.4, 11.18, 24.86], [1.64, 2.48, 26.81], [0.01, 2.27, 25.4], [-7.45, 8.19, 27.67], [-0.01, 4.52, 7.17], [2.25, 6.8, 6.75], [2.26, 6.79, 8.97], [-0.01, 6.78, 9.09], [2.24, 4.53, 9.09], [-0.01, 4.52, 11.34], [-2.26, 2.27, 11.24], [-2.26, 2.26, 13.5], [-0.0, 6.79, 13.5], [2.26, 4.53, 13.5], [0.0, 4.53, 15.77], [-2.26, 2.26, 15.77], [-2.26, 2.26, 18.03], [-0.0, 6.79, 18.03], [2.26, 4.53, 18.03], [0.0, 4.53, 20.3], [-2.26, 2.26, 20.3], [-2.26, 2.26, 22.56], [-0.0, 6.79, 22.56], [2.26, 4.53, 22.56], [0.16, 4.76, 24.45], [1.73, 7.03, 24.86], [-1.8, 2.8, 26.78], [-0.47, 5.38, 27.68], [2.36, 4.92, 27.02], [-6.49, 6.57, 47.01], [-4.54, 9.73, 46.6], [-3.64, 6.23, 46.5], [-5.22, 7.76, 46.13], [-6.88, 9.09, 46.22], [-3.75, 4.17, 45.82], [-1.97, 6.97, 45.51], [-1.25, 8.92, 45.66], [-2.83, 10.19, 45.5], [-4.2, 11.77, 45.01], [-3.51, 8.2, 44.79], [-6.0, 7.0, 44.46], [0.82, 8.23, 43.83], [-1.58, 6.94, 43.44], [-3.16, 10.17, 43.2], [-2.28, 4.97, 42.88], [-3.9, 6.22, 42.82], [-3.18, 8.17, 42.62], [-5.87, 6.46, 42.45], [-5.14, 8.4, 42.21], [0.04, 7.36, 42.14], [-1.33, 8.99, 41.85], [-7.46, 7.66, 41.6], [-3.12, 4.12, 41.24], [-3.04, 7.69, 40.58], [-5.49, 6.42, 40.21], [-0.28, 7.35, 39.97], [-1.65, 8.98, 39.67], [-3.27, 10.21, 39.58], [-7.06, 7.61, 39.38], [-5.24, 10.46, 39.22], [-2.24, 5.59, 39.02], [-3.85, 6.82, 38.93], [-5.22, 8.45, 38.63], [-4.54, 4.86, 38.38], [-2.46, 8.11, 38.02], [-6.92, 7.15, 37.36], [-4.83, 10.41, 37.0], [-4.16, 6.81, 36.76], [-5.53, 8.44, 36.45], [-0.35, 7.41, 36.37], [-4.14, 4.81, 36.16], [-2.32, 7.65, 36.01], [-1.58, 9.58, 35.8], [-3.2, 10.81, 35.71], [-2.31, 5.65, 35.41], [-3.89, 8.85, 35.17], [-6.34, 7.57, 34.8], [-4.0, 4.35, 34.15], [-1.92, 7.59, 33.77], [-3.51, 10.8, 33.55], [-2.63, 5.63, 33.21], [-4.24, 6.86, 33.18], [-3.51, 8.78, 32.93], [-6.21, 7.12, 32.78], [-5.48, 9.04, 32.62], [-0.29, 8.01, 32.48], [-1.67, 9.63, 32.21], [-7.8, 8.33, 31.96], [-3.44, 4.8, 31.54], [-3.38, 8.3, 30.92], [-5.87, 7.1, 30.63], [-0.62, 7.99, 30.33], [-1.98, 9.65, 30.08], [-3.56, 10.9, 29.78], [-7.41, 8.33, 29.74], [-3.37, 4.33, 29.48], [-2.53, 6.3, 29.15], [-4.28, 7.54, 29.21], [-5.57, 9.11, 29.14], [-4.92, 5.59, 28.92], [-2.75, 8.8, 28.33], [0.31, 4.3, 47.01], [-2.27, 2.94, 46.6], [3.16, 3.96, 46.5], [1.58, 5.49, 46.13], [-0.09, 6.83, 46.22], [-6.02, 10.97, 45.82], [-8.77, 9.23, 45.51], [1.02, 2.12, 45.66], [-0.57, 3.4, 45.5], [-1.94, 4.97, 45.01], [-1.25, 1.41, 44.79], [0.79, 4.73, 44.46], [-5.98, 10.49, 43.83], [-8.37, 9.21, 43.44], [-0.89, 3.37, 43.2], [-4.55, 11.76, 42.88], [2.9, 3.96, 42.82], [-0.92, 1.38, 42.62], [0.92, 4.2, 42.45], [1.65, 6.14, 42.21], [-6.76, 9.62, 42.14], [0.93, 2.19, 41.85], [-0.67, 5.39, 41.6], [-5.38, 10.92, 41.24], [-0.78, 0.9, 40.58], [1.31, 4.15, 40.21], [-7.07, 9.61, 39.97], [0.61, 2.19, 39.67], [-1.0, 3.42, 39.58], [-0.27, 5.35, 39.38], [-2.97, 3.66, 39.22], [-4.5, 12.38, 39.02], [2.94, 4.56, 38.93], [1.57, 6.19, 38.63], [2.25, 2.59, 38.38], [-0.2, 1.32, 38.02], [-0.12, 4.89, 37.36], [-2.57, 3.61, 37.0], [2.64, 4.55, 36.76], [1.27, 6.18, 36.45], [-7.14, 9.68, 36.37], [-6.41, 11.6, 36.16], [-0.05, 0.86, 36.01], [0.68, 2.78, 35.8], [-0.93, 4.02, 35.71], [-4.57, 12.44, 35.41], [-1.63, 2.05, 35.17], [0.45, 5.31, 34.8], [-6.26, 11.14, 34.15], [0.33, 0.81, 33.79], [-1.25, 4.01, 33.54], [-4.89, 12.43, 33.23], [2.55, 4.6, 33.14], [-1.25, 1.99, 32.92], [0.58, 4.85, 32.77], [1.31, 6.78, 32.61], [-7.09, 10.28, 32.49], [0.58, 2.85, 32.2], [-0.99, 6.04, 31.91], [-5.66, 11.52, 31.59], [-1.17, 1.57, 30.9], [0.97, 4.79, 30.55], [-7.45, 10.31, 30.36], [0.21, 2.85, 30.05], [-1.37, 4.12, 29.86], [-0.56, 6.01, 29.7], [-5.57, 11.1, 29.55], [-4.88, 13.06, 29.44], [2.59, 5.21, 29.15], [1.22, 6.85, 28.98], [1.87, 3.22, 28.8], [-0.52, 1.99, 28.33]], "relaxed_positions_A": [[-0.01, 9.05, 7.17], [-2.28, 6.8, 6.75], [-2.27, 6.79, 8.97], [-4.54, 6.78, 9.09], [-2.29, 4.53, 9.09], [-0.01, 9.05, 11.34], [-2.26, 6.8, 11.24], [-2.26, 6.79, 13.5], [-4.53, 6.79, 13.5], [-2.26, 4.53, 13.5], [-4.53, 4.53, 15.77], [-2.26, 6.79, 15.77], [-2.26, 6.79, 18.03], [-4.53, 6.79, 18.03], [-2.26, 4.53, 18.03], [-4.53, 4.53, 20.3], [-2.26, 6.79, 20.3], [-2.26, 6.79, 22.56], [-4.53, 6.79, 22.56], [-2.26, 4.53, 22.56], [-4.47, 4.67, 24.51], [-2.11, 6.04, 24.82], [-2.24, 6.84, 26.86], [-4.67, 7.34, 27.07], [-3.25, 4.41, 27.22], [-4.54, 9.05, 7.17], [-2.28, 11.33, 6.75], [-2.27, 11.32, 8.97], [-4.54, 11.31, 9.09], [-2.29, 9.06, 9.09], [-4.54, 9.05, 11.34], [-6.79, 6.8, 11.24], [-6.79, 6.79, 13.5], [-4.53, 11.32, 13.5], [-2.26, 9.06, 13.5], [-4.53, 9.06, 15.77], [-6.79, 6.79, 15.77], [-6.79, 6.79, 18.03], [-4.53, 11.32, 18.03], [-2.26, 9.06, 18.03], [-4.53, 9.06, 20.3], [-6.79, 6.79, 20.3], [-6.79, 6.79, 22.56], [-4.53, 11.32, 22.56], [-2.26, 9.06, 22.56], [-4.9, 8.94, 24.82], [-2.34, 11.41, 24.98], [-2.54, 10.42, 26.96], [-5.17, 11.05, 27.36], [-2.3, 8.59, 25.47], [4.52, 4.52, 7.17], [2.25, 2.27, 6.75], [2.26, 2.26, 8.97], [-0.01, 2.25, 9.09], [-6.82, 9.06, 9.09], [-4.54, 13.58, 11.34], [2.26, 2.27, 11.24], [2.26, 2.26, 13.5], [0.0, 2.26, 13.5], [-6.79, 9.06, 13.5], [0.0, 0.0, 15.77], [2.26, 2.26, 15.77], [2.26, 2.26, 18.03], [0.0, 2.26, 18.03], [-6.79, 9.06, 18.03], [0.0, 0.0, 20.3], [2.26, 2.26, 20.3], [2.26, 2.26, 22.56], [0.0, 2.26, 22.56], [-6.79, 9.06, 22.56], [-4.51, 13.14, 25.12], [-6.42, 11.22, 24.82], [1.59, 2.5, 26.77], [0.01, 2.23, 25.32], [-7.43, 8.11, 27.6], [-0.01, 4.52, 7.17], [2.25, 6.8, 6.75], [2.26, 6.79, 8.97], [-0.01, 6.78, 9.09], [2.24, 4.53, 9.09], [-0.01, 4.52, 11.34], [-2.26, 2.27, 11.24], [-2.26, 2.26, 13.5], [0.0, 6.79, 13.5], [2.26, 4.53, 13.5], [0.0, 4.53, 15.77], [-2.26, 2.26, 15.77], [-2.26, 2.26, 18.03], [0.0, 6.79, 18.03], [2.26, 4.53, 18.03], [0.0, 4.53, 20.3], [-2.26, 2.26, 20.3], [-2.26, 2.26, 22.56], [0.0, 6.79, 22.56], [2.26, 4.53, 22.56], [0.21, 4.79, 24.54], [1.72, 7.09, 24.82], [-1.78, 2.79, 26.74], [-0.44, 5.28, 27.65], [2.37, 4.91, 26.95], [-6.5, 6.56, 46.94], [-4.55, 9.72, 46.54], [-3.66, 6.22, 46.43], [-5.23, 7.75, 46.06], [-6.9, 9.08, 46.16], [-3.77, 4.16, 45.75], [-1.99, 6.96, 45.44], [-1.26, 8.91, 45.59], [-2.85, 10.18, 45.43], [-4.22, 11.76, 44.94], [-3.53, 8.19, 44.72], [-6.02, 6.99, 44.39], [0.8, 8.22, 43.77], [-1.6, 6.93, 43.37], [-3.17, 10.16, 43.13], [-2.3, 4.96, 42.81], [-3.91, 6.22, 42.75], [-3.2, 8.17, 42.55], [-5.89, 6.46, 42.38], [-5.16, 8.39, 42.14], [0.02, 7.35, 42.07], [-1.35, 8.98, 41.78], [-7.48, 7.65, 41.53], [-3.13, 4.11, 41.17], [-3.06, 7.68, 40.51], [-5.5, 6.41, 40.15], [-0.3, 7.34, 39.9], [-1.67, 8.97, 39.6], [-3.28, 10.21, 39.52], [-7.08, 7.6, 39.31], [-5.25, 10.45, 39.16], [-2.25, 5.58, 38.95], [-3.87, 6.81, 38.86], [-5.24, 8.45, 38.56], [-4.56, 4.85, 38.32], [-2.48, 8.11, 37.95], [-6.93, 7.14, 37.3], [-4.85, 10.4, 36.93], [-4.17, 6.8, 36.69], [-5.54, 8.44, 36.38], [-0.37, 7.4, 36.3], [-4.16, 4.8, 36.09], [-2.34, 7.64, 35.94], [-1.6, 9.57, 35.73], [-3.22, 10.8, 35.65], [-2.32, 5.64, 35.34], [-3.91, 8.84, 35.1], [-6.36, 7.57, 34.74], [-4.02, 4.34, 34.08], [-1.92, 7.57, 33.7], [-3.53, 10.79, 33.47], [-2.64, 5.63, 33.14], [-4.26, 6.85, 33.13], [-3.53, 8.77, 32.88], [-6.22, 7.1, 32.73], [-5.48, 9.03, 32.53], [-0.29, 8.0, 32.43], [-1.69, 9.62, 32.16], [-7.81, 8.32, 31.88], [-3.47, 4.8, 31.47], [-3.36, 8.25, 30.87], [-5.87, 7.08, 30.57], [-0.63, 7.97, 30.26], [-1.98, 9.64, 30.04], [-3.57, 10.88, 29.76], [-7.41, 8.31, 29.7], [-3.37, 4.3, 29.43], [-2.51, 6.27, 29.03], [-4.28, 7.52, 29.17], [-5.58, 9.08, 29.07], [-4.92, 5.57, 28.87], [-2.75, 8.79, 28.29], [0.29, 4.29, 46.94], [-2.29, 2.93, 46.54], [3.14, 3.95, 46.43], [1.56, 5.48, 46.06], [-0.1, 6.82, 46.16], [-6.04, 10.96, 45.75], [-8.79, 9.22, 45.44], [1.0, 2.11, 45.59], [-0.59, 3.39, 45.43], [-1.95, 4.97, 44.94], [-1.26, 1.4, 44.72], [0.78, 4.72, 44.39], [-6.0, 10.49, 43.77], [-8.39, 9.2, 43.37], [-0.91, 3.36, 43.13], [-4.57, 11.75, 42.81], [2.88, 3.95, 42.75], [-0.93, 1.37, 42.55], [0.91, 4.19, 42.38], [1.64, 6.13, 42.14], [-6.77, 9.61, 42.07], [0.91, 2.18, 41.78], [-0.69, 5.39, 41.53], [-5.4, 10.91, 41.17], [-0.79, 0.89, 40.51], [1.29, 4.14, 40.15], [-7.09, 9.61, 39.9], [0.6, 2.18, 39.6], [-1.02, 3.41, 39.52], [-0.28, 5.34, 39.31], [-2.99, 3.65, 39.16], [-4.52, 12.37, 38.95], [2.93, 4.55, 38.86], [1.55, 6.18, 38.56], [2.23, 2.58, 38.32], [-0.22, 1.31, 37.95], [-0.14, 4.88, 37.3], [-2.59, 3.6, 36.93], [2.62, 4.54, 36.69], [1.25, 6.17, 36.38], [-7.16, 9.67, 36.3], [-6.43, 11.59, 36.09], [-0.07, 0.85, 35.94], [0.66, 2.78, 35.73], [-0.95, 4.01, 35.65], [-4.59, 12.44, 35.34], [-1.64, 2.04, 35.1], [0.44, 5.3, 34.74], [-6.28, 11.13, 34.08], [0.32, 0.8, 33.72], [-1.27, 4.0, 33.47], [-4.9, 12.42, 33.16], [2.54, 4.59, 33.09], [-1.26, 1.99, 32.87], [0.57, 4.84, 32.73], [1.3, 6.77, 32.52], [-7.09, 10.27, 32.44], [0.56, 2.84, 32.14], [-1.0, 6.03, 31.84], [-5.69, 11.53, 31.52], [-1.16, 1.53, 30.84], [0.98, 4.77, 30.49], [-7.46, 10.29, 30.29], [0.2, 2.84, 30.0], [-1.39, 4.1, 29.84], [-0.56, 6.0, 29.66], [-5.57, 11.07, 29.49], [-4.87, 13.03, 29.34], [2.6, 5.18, 29.11], [1.22, 6.83, 28.91], [1.86, 3.2, 28.74], [-0.52, 1.98, 28.27]], "largest_force_eV_per_A": 0.063}, "notes_on_the_results": {"warnings": ["In the slab of HfO₂, the elements' potentials have shifted from the bulk's by amounts that differ by 0.33 eV, and their mean places its edges.", "The joined cell has rearranged, moving an atom of F in RbHgF₃ by 1.8 Å, and another search could end elsewhere.", "The crystals have begun to react or mix, and the values include that. These atoms have lost at least half of their shortest bonds to their own crystal, and are bonded to the other: 2 F of RbHgF₃ (from Hg to Hf)."]}, "run_times": ["structure search with the learned potential PET-MAD and D3 (244 atoms): 734 s on 16 vCPUs (Intel Xeon).", "r²SCAN+rVV10 potentials and edges of a bulk crystal in our DFT code, 2 runs (5 to 12 atoms): 4 to 13 s each on 16 vCPUs (AMD EPYC).", "HSE06 band edges of a bulk crystal in our DFT code, 2 runs (5 to 12 atoms): 5 to 9 s each on 16 vCPUs (AMD EPYC).", "r²SCAN+rVV10 relaxation of a slab in our DFT code, 5 runs (100 to 244 atoms): 148 to 4,694 s each on 16 vCPUs (Intel Xeon).", "r²SCAN+rVV10 single point of a slab in our DFT code, 5 runs (100 to 244 atoms): 78 to 743 s each on 16 vCPUs (Intel Xeon)."]}